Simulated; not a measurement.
{"formula": "Sr3ScP3", "space_group": "Pnma", "property": "phonon spectrum", "method": {"name": "harmonic phonons by finite displacements in r²SCAN+rVV10", "program": "The DFT code for the forces and phonopy 4.13 for the interpolation, with our own scripts for the force constants and sums", "known_error": "In our tests of r²SCAN on insulators without moments, the highest optical frequency at Γ, without any longitudinal shift, was typically 1.3% from the measured one (91 crystals) and the entropy at 298 K 1.2% (62), with nine in ten within about 6 and 4%, but one soft polar mode was 30% too low."}, "notes": ["The force constants are from frozen waves at 8 distinct wavevectors, on a superlattice that is at least 8 Å across.", "The LO–TO splitting is from Born charges and ε∞ found by perturbation theory with r²SCAN.", "The optical frequencies at Γ are without the shift of the longitudinal modes.", "On a superlattice under 10 Å across the displacements may be off by 5% or more, since it has few of the long waves on which they rest.", "The sums over the modes are given whether or not the crystal survives to each temperature, and leave out anharmonicity and thermal expansion.", "An instability between the calculated wavevectors could be missed, as could a weak one to a uniform strain.", "The Debye temperature is that of a Debye spectrum with the same mean frequency, and can lie far from the usual one, which rests on the sound waves.", "The dispersion's lines are in the reciprocal axes of the conventional cell, and run from Γ up to the wave that doubles the primitive cell. A point with * is interpolated, which is least sure for the lowest branches, and can make a real mode imaginary. At ζ = 0 the longitudinal modes have their shift for that direction. On a superlattice under 10 Å across, a low mode with * can be off by half or more, as one was in our test of HfVGe.", "Wavevectors q are in the reciprocal axes of the conventional cell.", "The remaining notes are on the crystal's structure and ground state.", "The gap in r²SCAN+rVV10 is typically 20 to 30% too narrow, by our tests."], "values": {"has_imaginary_modes": false, "highest_frequency_cm-1": 365, "optical_frequencies_at_gamma_cm-1": [51, 52, 57, 59, 61, 62, 67, 75, 75, 77, 77, 80, 88, 88, 95, 98, 98, 100, 100, 100, 101, 107, 108, 110, 112, 115, 116, 121, 125, 130, 135, 139, 140, 142, 144, 144, 145, 150, 150, 152, 153, 153, 163, 165, 165, 190, 195, 196, 201, 203, 204, 205, 205, 205, 208, 216, 217, 218, 218, 218, 223, 234, 240, 248, 250, 272, 276, 285, 290, 296, 299, 306, 315, 315, 317, 317, 330, 330, 341, 343, 352], "highest_longitudinal_frequency_at_gamma_cm-1": 365, "frequencies_at_zone_boundary_cm-1": {"q = (0, 0, 1/2)": [33, 33, 37, 37, 53, 53, 56, 56, 61, 61, 67, 67, 75, 75, 84, 84, 86, 86, 99, 99, 102, 102, 106, 106, 112, 112, 116, 116, 118, 118, 121, 121, 134, 134, 136, 136, 143, 143, 145, 145, 150, 150, 151, 151, 162, 162, 169, 169, 192, 192, 202, 202, 204, 204, 205, 205, 207, 207, 217, 217, 218, 218, 222, 222, 243, 243, 247, 247, 274, 274, 290, 290, 297, 297, 315, 315, 317, 317, 323, 323, 342, 342, 354, 354], "q = (1/2, 0, 0)": [33, 33, 35, 35, 52, 52, 63, 63, 64, 64, 74, 74, 77, 77, 85, 85, 88, 88, 94, 94, 98, 98, 100, 100, 108, 108, 115, 115, 119, 119, 127, 127, 134, 134, 136, 136, 143, 143, 145, 145, 146, 146, 153, 153, 163, 163, 168, 168, 191, 191, 197, 197, 204, 204, 205, 205, 213, 213, 216, 216, 218, 218, 221, 221, 238, 238, 250, 250, 283, 283, 289, 289, 294, 294, 315, 315, 317, 317, 328, 328, 341, 341, 351, 351], "q = (1/2, 0, 1/2)": [40, 40, 43, 43, 46, 46, 47, 47, 65, 65, 82, 82, 85, 85, 85, 85, 86, 86, 87, 87, 100, 100, 103, 103, 106, 106, 112, 112, 119, 119, 126, 126, 134, 134, 137, 137, 143, 143, 145, 145, 148, 148, 154, 154, 163, 163, 166, 166, 190, 190, 198, 198, 204, 204, 204, 204, 213, 213, 217, 217, 217, 217, 223, 223, 241, 241, 243, 243, 285, 285, 286, 286, 301, 301, 315, 315, 317, 317, 319, 319, 348, 348, 350, 350], "q = (1/2, 1/2, 0)": [70, 70, 70, 70, 83, 83, 83, 83, 86, 86, 86, 86, 95, 95, 95, 95, 109, 109, 109, 109, 112, 112, 112, 112, 120, 120, 120, 120, 125, 125, 125, 125, 135, 135, 135, 135, 154, 154, 154, 154, 164, 164, 164, 164, 171, 171, 171, 171, 189, 189, 189, 189, 212, 212, 212, 212, 225, 225, 225, 225, 238, 238, 238, 238, 250, 250, 250, 250, 288, 288, 288, 288, 298, 298, 298, 298, 307, 307, 307, 307, 316, 316, 316, 316], "q = (1/2, 1/2, 1/2)": [70, 70, 70, 70, 82, 82, 82, 82, 89, 89, 89, 89, 94, 94, 94, 94, 109, 109, 109, 109, 113, 113, 113, 113, 116, 116, 116, 116, 127, 127, 127, 127, 134, 134, 134, 134, 155, 155, 155, 155, 161, 161, 161, 161, 172, 172, 172, 172, 189, 189, 189, 189, 212, 212, 212, 212, 226, 226, 226, 226, 239, 239, 239, 239, 250, 250, 250, 250, 288, 288, 288, 288, 298, 298, 298, 298, 309, 309, 309, 309, 316, 316, 316, 316], "q = (0, 1/2, 0)": [71, 71, 77, 77, 79, 79, 82, 82, 84, 84, 84, 84, 94, 94, 95, 95, 101, 101, 107, 107, 110, 110, 117, 117, 120, 120, 122, 122, 127, 127, 127, 127, 131, 131, 142, 142, 153, 153, 155, 155, 162, 162, 162, 162, 169, 169, 172, 172, 188, 188, 192, 192, 207, 207, 217, 217, 223, 223, 228, 228, 235, 235, 241, 241, 251, 251, 252, 252, 283, 283, 290, 290, 297, 297, 301, 301, 307, 307, 309, 309, 312, 312, 319, 319], "q = (0, 1/2, 1/2)": [73, 73, 76, 76, 79, 79, 80, 80, 85, 85, 85, 85, 94, 94, 95, 95, 103, 103, 107, 107, 114, 114, 116, 116, 118, 118, 118, 118, 127, 127, 128, 128, 134, 134, 143, 143, 154, 154, 154, 154, 160, 160, 160, 160, 170, 170, 172, 172, 188, 188, 193, 193, 207, 207, 217, 217, 223, 223, 227, 227, 236, 236, 242, 242, 250, 250, 251, 251, 283, 283, 292, 292, 294, 294, 301, 301, 308, 308, 310, 310, 312, 312, 319, 319]}, "dispersion_cm-1": {"(ζ, 0, 0)": {"ζ = 0": [0, 0, 0, 51, 52, 59, 59, 61, 62, 67, 75, 75, 77, 77, 80, 88, 88, 95, 98, 98, 100, 100, 101, 101, 107, 108, 112, 113, 115, 116, 121, 125, 130, 135, 139, 142, 143, 144, 144, 145, 150, 150, 152, 153, 156, 163, 165, 169, 190, 195, 200, 201, 203, 204, 205, 205, 205, 208, 216, 217, 218, 218, 223, 232, 234, 240, 248, 255, 272, 282, 285, 290, 296, 299, 315, 315, 317, 317, 325, 330, 341, 343, 349, 352], "ζ = 1/4*": [17, 19, 28, 45, 48, 56, 62, 62, 63, 68, 69, 75, 79, 83, 84, 87, 88, 89, 94, 95, 97, 100, 101, 102, 107, 108, 109, 114, 117, 121, 122, 127, 131, 135, 137, 142, 142, 144, 145, 145, 145, 148, 149, 156, 162, 164, 164, 169, 189, 195, 197, 199, 203, 204, 205, 205, 206, 214, 216, 217, 218, 218, 221, 227, 235, 240, 249, 252, 276, 284, 288, 288, 294, 298, 315, 315, 317, 317, 326, 330, 341, 342, 350, 351], "ζ = 1/2": [33, 33, 35, 35, 52, 52, 63, 63, 64, 64, 74, 74, 77, 77, 85, 85, 88, 88, 94, 94, 98, 98, 100, 100, 108, 108, 115, 115, 119, 119, 127, 127, 134, 134, 136, 136, 143, 143, 145, 145, 146, 146, 153, 153, 163, 163, 168, 168, 191, 191, 197, 197, 204, 204, 205, 205, 213, 213, 216, 216, 218, 218, 221, 221, 238, 238, 250, 250, 283, 283, 289, 289, 294, 294, 315, 315, 317, 317, 328, 328, 341, 341, 351, 351]}, "(0, ζ, 0)": {"ζ = 0": [0, 0, 0, 51, 52, 57, 59, 61, 62, 67, 75, 75, 77, 77, 80, 88, 88, 95, 98, 98, 100, 100, 100, 101, 108, 108, 110, 112, 115, 116, 121, 125, 130, 135, 139, 140, 142, 144, 145, 150, 150, 152, 152, 153, 153, 163, 165, 165, 190, 195, 196, 201, 203, 204, 205, 205, 208, 209, 217, 218, 218, 218, 223, 234, 240, 241, 248, 250, 272, 276, 285, 290, 296, 299, 306, 315, 317, 317, 329, 330, 341, 343, 352, 365], "ζ = 1/4*": [54, 60, 63, 63, 64, 66, 72, 72, 76, 78, 82, 85, 87, 88, 90, 92, 98, 99, 101, 102, 106, 106, 107, 110, 113, 114, 118, 118, 119, 120, 121, 126, 129, 133, 135, 137, 146, 151, 151, 152, 154, 156, 158, 162, 172, 175, 178, 178, 189, 189, 192, 195, 206, 207, 210, 213, 220, 224, 225, 229, 229, 232, 233, 234, 236, 237, 240, 249, 272, 273, 279, 282, 283, 295, 295, 309, 316, 317, 326, 327, 327, 330, 334, 352], "ζ = 1/2": [71, 71, 77, 77, 79, 79, 82, 82, 84, 84, 84, 84, 94, 94, 95, 95, 101, 101, 107, 107, 110, 110, 117, 117, 120, 120, 122, 122, 127, 127, 127, 127, 131, 131, 142, 142, 153, 153, 155, 155, 162, 162, 162, 162, 169, 169, 172, 172, 188, 188, 192, 192, 207, 207, 217, 217, 223, 223, 228, 228, 235, 235, 241, 241, 251, 251, 252, 252, 283, 283, 290, 290, 297, 297, 301, 301, 307, 307, 309, 309, 312, 312, 319, 319]}, "(0, 0, ζ)": {"ζ = 0": [0, 0, 0, 51, 52, 57, 59, 61, 62, 67, 75, 75, 77, 79, 80, 88, 88, 95, 98, 98, 100, 100, 101, 102, 107, 108, 110, 112, 115, 116, 121, 125, 130, 139, 139, 140, 142, 144, 144, 145, 150, 150, 153, 153, 154, 165, 165, 180, 190, 195, 196, 203, 204, 204, 205, 205, 208, 215, 216, 217, 218, 218, 218, 223, 237, 240, 248, 250, 272, 276, 285, 290, 296, 306, 315, 315, 317, 317, 327, 329, 330, 343, 352, 359], "ζ = 1/4*": [17, 19, 27, 46, 52, 54, 58, 58, 61, 68, 71, 71, 78, 81, 81, 81, 87, 88, 94, 100, 103, 103, 105, 106, 108, 110, 112, 114, 115, 117, 121, 125, 129, 135, 138, 142, 143, 144, 144, 145, 147, 149, 152, 153, 160, 163, 164, 177, 191, 194, 198, 203, 203, 204, 205, 205, 207, 212, 216, 217, 217, 218, 219, 223, 239, 242, 247, 249, 273, 276, 287, 291, 296, 303, 315, 315, 317, 317, 323, 326, 338, 343, 352, 357], "ζ = 1/2": [33, 33, 37, 37, 53, 53, 56, 56, 61, 61, 67, 67, 75, 75, 84, 84, 86, 86, 99, 99, 102, 102, 106, 106, 112, 112, 116, 116, 118, 118, 121, 121, 134, 134, 136, 136, 143, 143, 145, 145, 150, 150, 151, 151, 162, 162, 169, 169, 192, 192, 202, 202, 204, 204, 205, 205, 207, 207, 217, 217, 218, 218, 222, 222, 243, 243, 247, 247, 274, 274, 290, 290, 297, 297, 315, 315, 317, 317, 323, 323, 342, 342, 354, 354]}}, "density_of_states": {"bin_width_cm-1": 20, "percent_of_modes": [0, 1, 3, 8, 11, 12, 9, 8, 6, 5, 7, 8, 4, 2, 6, 5, 4, 2, 0]}, "mean_frequency_cm-1": 175, "mean_frequency_by_element_cm-1": {"Sr": 112, "Sc": 226, "P": 221}, "debye_temperature_of_the_mean_frequency_K": 336, "widest_gap_cm-1": 15, "branch_groups": [{"branches": 68, "range_cm-1": [0, 255], "kinetic_energy_percent": {"Sr": 52, "P": 38}}, {"branches": 16, "range_cm-1": [270, 365], "kinetic_energy_percent": {"P": 62, "Sc": 36}}], "zero_point_energy_meV_per_atom": 32.6, "vibrational_free_energy_meV_per_atom": {"50 K": 32, "100 K": 28, "200 K": 9, "298 K": -20, "600 K": -153, "1000 K": -388}, "vibrational_entropy_J_per_K_mol_atoms": {"50 K": 3.5, "100 K": 11.2, "200 K": 24.2, "298 K": 33.2, "600 K": 50.0, "1000 K": 62.6}, "isochoric_heat_capacity_J_per_K_mol_atoms": {"50 K": 7.2, "100 K": 15.3, "200 K": 21.5, "298 K": 23.3, "600 K": 24.5, "1000 K": 24.8}, "isochoric_specific_heat_at_298_K_J_per_g_K": 0.406, "mean_on_site_force_constant_N_per_m": {"Sr": 74, "Sc": 156, "P": 98}, "rms_displacement_along_one_axis_at_298_K_Å": {"Sr": 0.103, "Sc": 0.09, "P": 0.099}, "rms_displacement_along_one_axis_at_0_K_Å": {"Sr": 0.045, "Sc": 0.046, "P": 0.054}, "rms_displacement_by_axis_at_298_K_Å": {"Sr": {"a": 0.104, "b": 0.101, "c": 0.103}, "Sc": {"a": 0.093, "b": 0.089, "c": 0.088}, "P": {"a": 0.1, "b": 0.092, "c": 0.103}}}, "structure": {"cell": {"a": 12.593, "b": 4.377, "c": 14.047}, "sites": [["Sr", "4c", 0.0743, 0.25, 0.0989], ["Sr", "4c", 0.2697, 0.25, 0.2921], ["Sr", "4c", 0.351, 0.25, 0], ["Sc", "4c", 0.049, 0.25, 0.7036], ["P", "4c", 0.0408, 0.25, 0.3552], ["P", "4c", 0.0969, 0.25, 0.8814], ["P", "4c", 0.2368, 0.25, 0.6314]], "relaxed_in": "r²SCAN+rVV10", "starting_structure": "a guess, made by putting other elements into another crystal's structure, and relaxing or resizing it with learned potentials"}, "ground_state": {"method": "r²SCAN+rVV10", "program": "dft", "energy_above_hull_meV_per_atom": 0, "magnetic_order": "none"}, "notes_on_the_results": {"notes": ["The zone's boundary is listed only where a wave doubles the cell. The softest mode there has 68% of its kinetic energy on Sr, 22% on P and 11% on Sc, and moves the atoms mostly along a."]}, "run_times": {"this_property": ["r²SCAN+rVV10 single point, 115 runs: from 13 s (28 atoms, 32 k-points) to 2.0 min (56 atoms, 16 k-points) on 16 vCPUs, summing to 1.7 h.", "r²SCAN DFPT permittivity and Born charges with their ground state (28 atoms, 20 k-points, further k-points of its own for the field's response): 2.5 min on 16 vCPUs (Intel Xeon).", "phonopy, phonon spectrum and thermal properties from given force constants (28 atoms): 4 s on 4 vCPUs (AMD EPYC).", "phonopy, phonon density of states from given force constants (28 atoms): 2 s on 4 vCPUs (AMD EPYC).", "phonopy, phonon dispersion from given force constants (28 atoms): 2 s on 4 vCPUs (AMD EPYC).", "Together these used 28 vCPU-hours."]}}